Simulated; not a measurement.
{"material": "Ima2 Ca₂Al₂O₅(110) on P-1 Mg₂V₂O₇(001)", "family": "junctions of semiconductors and insulators", "design": {"substrate": "Mg2V2O7", "film": "Ca2Al2O5", "fit": 1}, "method": "One abrupt interface between two stoichiometric slabs in vacuum, at 0 K, with the film strained to the substrate. Indices are on the axes of each space group's standard setting. Each crystal was relaxed beforehand in r²SCAN+rVV10 in VASP. The learned potential PET-MAD ranked its faces and endings, and with D3 chose the arrangement, and but for magnetic metals and some other magnets set the film's thinning and inner displacements and each slab's far face, which DFT holds as they are. r²SCAN+rVV10 in our DFT code (PAW, 480 eV, dipole correction) relaxed up to 6 Å on each side of the interface, and the same atoms of each slab alone, for up to three pairs of endings. The values are those of the pair with the highest work of separation less the cost of its two cuts, which is the potential's less what the bare slabs gain in DFT. Band edges are those of the unstrained bulk crystals in HSE06, plus any spin–orbit shift from r²SCAN in VASP, lined up by the atoms' potentials in each slab's middle, and followed to the interface along any field there.", "check_against_measurements": {"summary": "The valence offsets were compared with published measurements on 103 pairs, whatever face was measured, and the conduction offsets on 40, many of them derived from measured gaps. They were 0.91 and 0.93 eV off (root mean square). Half of the valence offsets were within 0.38 eV, but 19 missed by over 1 eV, and the worst by 3.9 eV. Sorted afterwards, those with a face that is said to be made neutral by a partly filled plane, or with a warning of a field, did no better than predicting no change, and those with a gap of over 6 eV were about 1.2 eV off. The work and the dipole are unchecked. About a fifth of the library was added after this comparison: most of its magnets, ordered alloys and semimetals, every crystal of over 24 atoms, and those with Pr, Nd or a noble gas.", "properties": {"valence offset": {"bar": "missed, with a mean error in a change of 0.92 eV, against a bar of 0.35 and 1.76 for predicting no change", "least_change_taken_as_resolved": "0.95 eV"}, "conduction offset": {"bar": "missed, with a mean error in a change of 0.70 eV, against a bar of 0.35 and 1.42 for predicting no change", "least_change_taken_as_resolved": "0.95 eV"}}}, "known_limit": "Our DFT code often warns that a k-mesh, which is shifted off Γ, lacks the crystal's symmetry. For 107 bulk crystals with that warning, the HSE06 gaps were within 0.1 eV of VASP's. Its effect on the slabs is untested.", "warnings": ["Nothing tests how far the two crystals would react in time, or whether this interface could be grown. Other faces, endings or oxygen contents can give very different values."], "caution": "Some of these results are doubtful; see the notes after them.", "substrate": {"formula": "Mg2V2O7", "space_group": "P-1", "lattice_lengths_A": [4.923, 5.367, 10.513], "face": "(001)", "cells_in_the_ending": 1, "outer_planes_before_relaxing": "O₂, Mg at 0.4 Å, V at 0.9 Å, O₂ at 1.8 Å", "on_the_relaxed_bare_face": "each element's outermost atom lies at a depth of 0.0 Å for O, 0.6 Å for Mg and 1.0 Å for V", "hse06_gap_eV": 4.22, "r2scan_rvv10_gap_without_spin_orbit_coupling_eV": 3.02, "spin_orbit_coupling_included": false, "bare_ionisation_energy_eV": 8.21, "bare_electron_affinity_eV": 3.99}, "film": {"formula": "Ca2Al2O5", "space_group": "Ima2", "lattice_lengths_A": [14.377, 5.391, 5.214], "face": "(110)", "cells_in_the_ending": 2, "outer_planes_before_relaxing": "Al, Ca₂O₂ at 0.4 Å, O₆ at 1.4 Å, Ca₂Al₂ at 1.7 Å", "on_the_relaxed_bare_face": "each element's outermost atom lies at a depth of 0.0 Å for O, 0.4 Å for Ca and 0.6 Å for Al", "note": "The lattice lengths are the unstrained crystal's, and the bare levels the strained film's.", "hse06_gap_eV": 5.29, "r2scan_rvv10_gap_without_spin_orbit_coupling_eV": 4.25, "spin_orbit_coupling_included": false, "bare_ionisation_energy_eV": 5.98, "bare_electron_affinity_eV": 0.69}, "fit": "2 cells of Ca₂Al₂O₅(110) on 3 of Mg₂V₂O₇(001), with [1-1-1] along [1-10], in 78.4 Å² and 276 atoms; the film is strained by +2.1% and −4.0% in the plane and +1.1% along its normal", "values": {"valence_offset_eV": 2.47, "conduction_offset_eV": 3.54, "work_of_separation_J_per_m2": 1.35, "shortest_distance_across_A": 1.83, "interface_dipole_eV": 0.24, "alignment": "staggered (type II), with the lower conduction edge in Mg₂V₂O₇ and the higher valence edge in Ca₂Al₂O₅"}, "standard_errors": {}, "definitions": {"valence_offset_eV": "The film's valence edge less the substrate's.", "conduction_offset_eV": "The film's conduction edge less the substrate's.", "work_of_separation_J_per_m2": "The energy to part the interface into two relaxed slabs, with the film still strained.", "shortest_distance_across_A": "The shortest distance between an atom of the substrate and one of the film.", "interface_dipole_eV": "How far joining raises the film's levels against the substrate's, from where a common vacuum level puts them."}, "search": ["the learned potential PET-MAD, with D3's dispersion, relaxed 32 placings, and has a work of separation of 1.53 J/m² for this one", "Mg₂V₂O₇ ends, before relaxing and in one cell of its face, in O₂, Mg at 0.4 Å, V at 0.9 Å, O₂ at 1.8 Å", "Ca₂Al₂O₅(110) is made neutral by a partly filled outer plane, and ends, before relaxing and in 2 cells of its face, in Al, Ca₂O₂ at 0.4 Å, O₆ at 1.4 Å, Ca₂Al₂ at 1.7 Å"], "other_endings": [], "bonding": "shortest distance across 1.83 Å (Al–O, the film's atom first); contacts within 1.17 times their covalent radii and 0.7 Å of both atoms' shortest: Al–O 1.3 per nm² at 1.83 Å, O–Mg 3.8 per nm² at 1.95–2.32 Å, Ca–O 6.4 per nm² at 2.26–2.77 Å, Al–Mg 1.3 per nm² at 3.01 Å", "structure": {"cell_A": [[-5.707, 5.309, 0.0], [-9.062, -5.309, 0.0], [0.0, 0.0, 56.0]], "symbols": "O O Mg V O O O V Mg O O O O Mg V O O O V Mg O O O O Mg V O O O V Mg O O O O Mg V O O O V Mg O O O O Mg V O O O V Mg O O O O Mg V O O O V Mg O O O O Mg V O O O V Mg O O O O Mg V O O O V Mg O O O O Mg V O O O V Mg O O O O Mg V O O O V Mg O O O O Mg V O O O V Mg O O O O Mg V O O O V Mg O O Al Ca Ca O O O O O O O O Al Al Ca Ca O O Al Al O O Ca Ca Al Al O O O O O O O O Ca Ca Al Al Ca Ca O O O O O O O O Al Al Ca Ca O O Al Al O O Ca Ca Al Al O O O O O O O O Ca Ca Al Al Ca Ca O O O O O O O O Al Al Ca Ca O O Al Al O O Ca Ca Al Al O O O O O O O O Ca Ca Al Al Ca Ca O O O O O O O O Al Al Ca Ca O O Al Al O O Ca Ca Al Al O O O O O O O O Ca Ca Al", "substrate_atoms": 132, "positions_from_the_learned_potential_A": [[-7.21, 3.11, 7.57], [-8.87, 0.85, 7.84], [-5.82, 4.48, 8.15], [-8.3, 2.27, 8.53], [-3.86, -2.05, 9.11], [-1.26, -0.16, 9.52], [-7.61, 2.03, 10.19], [-6.64, 0.67, 10.84], [-9.11, 3.04, 11.33], [-5.25, 1.28, 11.62], [-2.66, -0.41, 11.78], [-5.66, 3.85, 12.61], [-7.93, 2.14, 12.86], [-9.0, 0.38, 13.07], [-6.58, 2.86, 13.63], [-5.53, 1.56, 14.33], [-7.08, 3.76, 14.91], [-3.75, -0.05, 15.08], [-9.76, 1.02, 15.88], [-2.58, -1.07, 16.39], [-8.97, 2.35, 16.56], [-6.27, 0.57, 16.81], [-3.9, -0.06, 17.65], [-6.9, 3.48, 17.9], [-7.59, 1.58, 18.07], [-6.12, 4.8, 18.58], [-6.41, 0.57, 19.38], [-8.8, 2.06, 19.55], [-4.64, -1.04, 20.13], [-9.3, 2.97, 20.83], [-6.09, 0.13, 21.39], [-7.94, 3.66, 21.62], [-5.31, 1.97, 21.86], [-7.49, 0.87, 22.83], [-5.71, 4.57, 22.9], [-6.75, 2.77, 23.07], [-3.5, -0.21, 23.65], [-8.14, 3.78, 24.29], [-8.96, 0.56, 25.08], [-6.09, 2.63, 25.43], [-7.36, 3.62, 25.91], [-5.1, 1.17, 26.47], [-1.23, -0.28, 26.79], [-8.36, 2.73, 26.93], [-11.35, -2.2, 7.57], [-3.95, 0.85, 7.84], [-9.95, -0.83, 8.15], [-3.37, 2.27, 8.53], [-4.64, 3.26, 9.11], [-11.11, -0.16, 9.52], [-2.68, 2.03, 10.19], [-1.72, 0.67, 10.84], [-4.19, 3.04, 11.33], [-9.39, -4.02, 11.62], [-12.51, -0.41, 11.78], [-9.8, -1.46, 12.61], [-3.01, 2.14, 12.86], [-4.08, 0.38, 13.07], [-10.72, -2.45, 13.63], [-9.67, -3.75, 14.33], [-11.22, -1.55, 14.91], [-13.6, -0.05, 15.08], [-4.84, 1.02, 15.88], [-12.42, -1.07, 16.39], [-4.05, 2.35, 16.56], [-1.34, 0.57, 16.81], [-13.75, -0.06, 17.65], [-11.04, -1.83, 17.9], [-2.67, 1.58, 18.07], [-10.26, -0.51, 18.58], [-1.49, 0.57, 19.38], [-3.87, 2.06, 19.55], [-5.42, 4.26, 20.13], [-4.37, 2.97, 20.83], [-1.17, 0.13, 21.39], [-12.06, -1.64, 21.57], [-9.43, -3.35, 21.86], [-2.6, 0.9, 22.73], [-9.86, -0.75, 22.88], [-10.9, -2.55, 23.02], [-13.42, -0.12, 23.74], [-12.4, -1.58, 24.2], [-3.97, 0.53, 25.02], [-10.33, -2.77, 25.33], [-11.67, -1.86, 25.77], [-9.19, -3.83, 26.74], [-11.34, -0.32, 26.49], [-3.67, 2.61, 26.74], [-6.43, -2.2, 7.57], [-8.09, -4.46, 7.84], [-5.03, -0.83, 8.15], [-7.51, -3.04, 8.53], [-8.78, -2.05, 9.11], [-6.18, -0.16, 9.52], [-6.82, -3.28, 10.19], [-11.57, 0.67, 10.84], [-8.32, -2.27, 11.33], [-10.18, 1.28, 11.62], [-7.59, -0.41, 11.78], [-4.88, -1.46, 12.61], [-7.15, -3.16, 12.86], [-13.93, 0.38, 13.07], [-5.8, -2.45, 13.63], [-10.45, 1.56, 14.33], [-6.29, -1.55, 14.91], [-8.68, -0.05, 15.08], [-8.97, -4.29, 15.88], [-7.5, -1.07, 16.39], [-8.19, -2.96, 16.56], [-11.19, 0.57, 16.81], [-8.82, -0.06, 17.65], [-6.12, -1.83, 17.9], [-6.81, -3.73, 18.07], [-5.33, -0.51, 18.58], [-11.34, 0.57, 19.38], [-8.01, -3.25, 19.55], [-9.56, -1.04, 20.13], [-8.51, -2.34, 20.83], [-11.01, 0.13, 21.39], [-7.16, -1.64, 21.6], [-10.22, 1.96, 21.85], [-12.44, 0.91, 22.81], [-4.9, -0.79, 22.86], [-5.97, -2.53, 23.06], [-8.48, -0.2, 23.71], [-7.6, -1.7, 24.26], [-8.19, -4.67, 25.11], [-5.35, -2.6, 25.28], [-6.76, -1.84, 25.84], [-10.01, 1.51, 26.43], [-6.51, -0.28, 26.38], [-7.48, -2.73, 27.07], [-13.61, -0.6, 47.95], [-11.15, 1.66, 48.17], [-7.67, 3.68, 48.05], [-8.55, -4.42, 48.43], [-4.17, -1.78, 48.36], [-5.37, 3.36, 47.38], [-9.82, 0.51, 47.07], [-12.15, -0.59, 47.14], [-7.6, 1.95, 46.91], [-10.06, -2.19, 47.03], [-5.26, 0.64, 46.92], [-9.41, -3.76, 47.01], [-4.82, -1.01, 46.95], [-7.8, -0.31, 46.78], [-3.29, 2.16, 46.66], [-6.24, -2.11, 46.61], [-1.72, 0.41, 46.71], [-6.14, 1.95, 45.91], [-10.64, -0.71, 46.03], [-8.35, -3.86, 45.58], [-3.73, -1.19, 45.54], [-13.62, -0.77, 45.08], [-9.19, 1.82, 45.27], [-6.78, -3.05, 45.19], [-2.17, -0.41, 45.17], [-11.45, 0.9, 44.9], [-6.75, 3.64, 44.88], [-6.94, 0.73, 44.7], [-11.53, -1.88, 44.78], [-9.21, -0.63, 44.76], [-4.68, 2.12, 44.77], [-6.98, -1.93, 43.86], [-2.42, 0.78, 43.91], [-9.54, -2.82, 43.86], [-4.99, -0.19, 43.85], [-3.41, 2.43, 43.44], [-7.94, -0.25, 43.46], [-10.94, -0.27, 43.03], [-6.47, 2.35, 42.99], [-13.29, -1.12, 42.96], [-8.81, 1.55, 43.02], [-4.42, 1.47, 42.13], [-8.95, -1.18, 42.13], [-11.22, -2.52, 42.09], [-6.69, 0.14, 42.09], [-8.91, -3.88, 41.88], [-4.38, -1.23, 41.88], [-14.15, -0.24, 41.78], [-9.62, 2.42, 41.78], [-6.91, -2.25, 41.55], [-2.38, 0.4, 41.55], [-11.06, 1.41, 41.44], [-6.53, 4.07, 41.44], [-5.26, 0.26, 40.88], [-9.79, -2.39, 40.88], [-13.14, -0.27, 40.32], [-8.61, 2.39, 40.32], [-3.7, 2.77, 40.22], [-8.23, 0.12, 40.22], [-11.58, 0.52, 39.99], [-7.04, 3.18, 39.99], [-10.5, -0.83, 39.89], [-5.97, 1.82, 39.89], [-6.12, -0.93, 39.68], [-10.65, -3.59, 39.68], [-8.36, -2.28, 39.65], [-3.83, 0.37, 39.65], [-11.79, 1.72, 38.75], [-7.26, 4.37, 38.75], [-8.69, -4.5, 38.73], [-4.16, -1.85, 38.73], [-2.57, 0.78, 38.34], [-7.1, -1.88, 38.34], [-10.11, -1.94, 37.91], [-5.58, 0.72, 37.91], [-3.42, 2.56, 37.93], [-7.96, -0.1, 37.93], [-3.57, -0.16, 37.02], [-8.1, -2.82, 37.02], [-1.31, 1.15, 36.99], [-5.84, -1.5, 36.99], [-13.77, -0.21, 36.78], [-9.24, 2.45, 36.78], [-4.24, 3.44, 36.67], [-8.77, 0.78, 36.67], [-11.77, 1.42, 36.45], [-7.24, 4.08, 36.45], [-10.21, -0.22, 36.34], [-5.68, 2.43, 36.34], [-4.41, -1.37, 35.77], [-8.94, -4.03, 35.77], [-12.29, -1.9, 35.22], [-7.76, 0.75, 35.22], [-2.85, 1.14, 35.12], [-7.38, -1.52, 35.12], [-10.73, -1.11, 34.89], [-6.2, 1.54, 34.89], [-9.66, -2.47, 34.78], [-5.12, 0.19, 34.78], [-5.27, -2.57, 34.57], [-0.74, 0.09, 34.57], [-7.51, -3.92, 34.55], [-2.98, -1.27, 34.55], [-10.99, 0.09, 33.68], [-6.36, 2.74, 33.66], [-13.52, -0.88, 33.53], [-9.04, 1.78, 33.63], [-1.7, -0.86, 33.23], [-6.3, -3.49, 33.15], [-9.28, -3.59, 32.81], [-4.73, -0.92, 32.82], [-2.57, 0.81, 32.91], [-7.16, -1.76, 32.78], [-8.42, 3.45, 32.06], [-12.96, 0.84, 31.84], [-6.09, 4.87, 31.95], [-10.73, 2.13, 31.79], [-3.66, 3.24, 31.69], [-8.66, 0.6, 31.68], [-3.27, 1.55, 31.54], [-7.95, -0.96, 31.41], [-10.94, -0.34, 31.49], [-6.24, 2.58, 31.33], [-9.4, -1.99, 31.05], [-4.81, 0.71, 31.16], [-9.17, 2.38, 30.83], [-13.88, -0.16, 30.53], [-2.29, 1.36, 30.06], [-6.91, -0.91, 29.96], [-2.0, -0.98, 29.02], [-6.35, -3.2, 29.54], [-9.87, -3.03, 29.7], [-5.24, -0.26, 29.74], [-8.55, -4.08, 29.4], [-4.29, -1.71, 29.69], [-9.98, 0.93, 28.31], [-5.59, 3.87, 29.58], [-12.1, -0.37, 29.48], [-7.77, 2.22, 29.77], [-10.26, -2.16, 28.22], [-5.21, 0.85, 28.4], [-3.92, 2.7, 28.97], [-7.68, 0.68, 28.33], [-10.9, -0.52, 28.24]], "relaxed_positions_A": [[-7.21, 3.11, 7.57], [-8.87, 0.85, 7.84], [-5.82, 4.48, 8.15], [-8.3, 2.27, 8.53], [-3.86, -2.05, 9.11], [-1.26, -0.16, 9.52], [-7.61, 2.03, 10.19], [-6.64, 0.67, 10.84], [-9.11, 3.04, 11.33], [-5.25, 1.28, 11.62], [-2.66, -0.41, 11.78], [-5.66, 3.85, 12.61], [-7.93, 2.14, 12.86], [-9.0, 0.38, 13.07], [-6.58, 2.86, 13.63], [-5.53, 1.56, 14.33], [-7.08, 3.76, 14.91], [-3.75, -0.05, 15.08], [-9.76, 1.02, 15.88], [-2.58, -1.07, 16.39], [-8.97, 2.35, 16.56], [-6.27, 0.57, 16.81], [-3.9, -0.06, 17.65], [-6.9, 3.48, 17.9], [-7.59, 1.58, 18.07], [-6.12, 4.8, 18.58], [-6.41, 0.57, 19.38], [-8.8, 2.06, 19.55], [-4.64, -1.04, 20.13], [-9.3, 2.97, 20.83], [-6.09, 0.13, 21.39], [-7.94, 3.65, 21.61], [-5.31, 1.97, 21.85], [-7.48, 0.88, 22.81], [-5.71, 4.58, 22.88], [-6.73, 2.78, 23.12], [-3.51, -0.19, 23.63], [-8.16, 3.82, 24.29], [-9.0, 0.58, 25.04], [-6.09, 2.67, 25.37], [-7.37, 3.65, 25.9], [-5.12, 1.2, 26.45], [-1.25, -0.26, 26.78], [-8.35, 2.74, 26.9], [-11.35, -2.2, 7.57], [-3.95, 0.85, 7.84], [-9.95, -0.83, 8.15], [-3.37, 2.27, 8.53], [-4.64, 3.26, 9.11], [-11.11, -0.16, 9.52], [-2.68, 2.03, 10.19], [-1.72, 0.67, 10.84], [-4.19, 3.04, 11.33], [-9.39, -4.02, 11.62], [-12.51, -0.41, 11.78], [-9.8, -1.46, 12.61], [-3.01, 2.14, 12.86], [-4.08, 0.38, 13.07], [-10.72, -2.45, 13.63], [-9.67, -3.75, 14.33], [-11.22, -1.55, 14.91], [-13.6, -0.05, 15.08], [-4.84, 1.02, 15.88], [-12.42, -1.07, 16.39], [-4.05, 2.35, 16.56], [-1.34, 0.57, 16.81], [-13.75, -0.06, 17.65], [-11.04, -1.83, 17.9], [-2.67, 1.58, 18.07], [-10.26, -0.51, 18.58], [-1.49, 0.57, 19.38], [-3.87, 2.06, 19.55], [-5.42, 4.26, 20.13], [-4.37, 2.97, 20.83], [-1.17, 0.13, 21.39], [-12.06, -1.65, 21.55], [-9.43, -3.35, 21.84], [-2.6, 0.92, 22.69], [-9.84, -0.76, 22.83], [-10.88, -2.54, 23.06], [-13.43, -0.11, 23.74], [-12.42, -1.57, 24.2], [-4.0, 0.58, 24.97], [-10.33, -2.78, 25.27], [-11.67, -1.87, 25.77], [-9.21, -3.78, 26.82], [-11.34, -0.33, 26.46], [-3.67, 2.6, 26.73], [-6.43, -2.2, 7.57], [-8.09, -4.46, 7.84], [-5.03, -0.83, 8.15], [-7.51, -3.04, 8.53], [-8.78, -2.05, 9.11], [-6.18, -0.16, 9.52], [-6.82, -3.28, 10.19], [-11.57, 0.67, 10.84], [-8.32, -2.27, 11.33], [-10.18, 1.28, 11.62], [-7.59, -0.41, 11.78], [-4.88, -1.46, 12.61], [-7.15, -3.16, 12.86], [-13.93, 0.38, 13.07], [-5.8, -2.45, 13.63], [-10.45, 1.56, 14.33], [-6.29, -1.55, 14.91], [-8.68, -0.05, 15.08], [-8.97, -4.29, 15.88], [-7.5, -1.07, 16.39], [-8.19, -2.96, 16.56], [-11.19, 0.57, 16.81], [-8.82, -0.06, 17.65], [-6.12, -1.83, 17.9], [-6.81, -3.73, 18.07], [-5.33, -0.51, 18.58], [-11.34, 0.57, 19.38], [-8.01, -3.25, 19.55], [-9.56, -1.04, 20.13], [-8.51, -2.34, 20.83], [-11.01, 0.13, 21.39], [-7.15, -1.65, 21.58], [-10.23, 1.95, 21.83], [-12.43, 0.92, 22.81], [-4.89, -0.79, 22.82], [-5.96, -2.53, 23.09], [-8.48, -0.19, 23.69], [-7.61, -1.69, 24.23], [-8.2, -4.67, 25.11], [-5.34, -2.58, 25.25], [-6.76, -1.8, 25.81], [-10.01, 1.54, 26.43], [-6.53, -0.23, 26.31], [-7.5, -2.67, 27.03], [-13.6, -0.6, 47.93], [-11.15, 1.66, 48.15], [-7.67, 3.68, 48.03], [-8.55, -4.42, 48.41], [-4.16, -1.78, 48.34], [-5.37, 3.36, 47.36], [-9.82, 0.51, 47.05], [-12.15, -0.59, 47.12], [-7.6, 1.95, 46.89], [-10.06, -2.19, 47.01], [-5.26, 0.65, 46.9], [-9.41, -3.75, 46.99], [-4.82, -1.01, 46.93], [-7.8, -0.31, 46.76], [-3.29, 2.16, 46.64], [-6.23, -2.11, 46.59], [-1.72, 0.41, 46.69], [-6.14, 1.95, 45.9], [-10.63, -0.71, 46.01], [-8.34, -3.86, 45.56], [-3.73, -1.19, 45.52], [-13.62, -0.77, 45.06], [-9.18, 1.82, 45.25], [-6.77, -3.05, 45.17], [-2.17, -0.41, 45.15], [-11.44, 0.9, 44.88], [-6.74, 3.64, 44.86], [-6.93, 0.73, 44.68], [-11.53, -1.88, 44.76], [-9.21, -0.63, 44.74], [-4.68, 2.12, 44.75], [-6.97, -1.93, 43.84], [-2.41, 0.78, 43.89], [-9.54, -2.82, 43.84], [-4.99, -0.19, 43.83], [-3.4, 2.43, 43.42], [-7.93, -0.25, 43.44], [-10.94, -0.27, 43.01], [-6.46, 2.35, 42.97], [-13.28, -1.12, 42.94], [-8.8, 1.55, 43.01], [-4.42, 1.47, 42.11], [-8.95, -1.18, 42.11], [-11.22, -2.52, 42.07], [-6.68, 0.14, 42.07], [-8.9, -3.88, 41.86], [-4.37, -1.22, 41.86], [-14.14, -0.24, 41.76], [-9.61, 2.42, 41.76], [-6.91, -2.25, 41.53], [-2.38, 0.4, 41.53], [-11.05, 1.41, 41.42], [-6.52, 4.07, 41.42], [-5.26, 0.26, 40.86], [-9.79, -2.39, 40.86], [-13.14, -0.27, 40.3], [-8.6, 2.39, 40.3], [-3.7, 2.77, 40.2], [-8.23, 0.12, 40.2], [-11.57, 0.52, 39.97], [-7.04, 3.18, 39.97], [-10.5, -0.83, 39.87], [-5.97, 1.82, 39.87], [-6.11, -0.93, 39.66], [-10.64, -3.59, 39.66], [-8.36, -2.28, 39.63], [-3.83, 0.37, 39.63], [-11.79, 1.72, 38.73], [-7.26, 4.37, 38.73], [-8.69, -4.5, 38.71], [-4.16, -1.85, 38.71], [-2.57, 0.78, 38.32], [-7.1, -1.88, 38.32], [-10.11, -1.94, 37.89], [-5.58, 0.72, 37.89], [-3.42, 2.56, 37.91], [-7.95, -0.1, 37.91], [-3.57, -0.16, 37.0], [-8.1, -2.82, 37.0], [-1.3, 1.16, 36.97], [-5.84, -1.5, 36.97], [-13.76, -0.21, 36.76], [-9.23, 2.45, 36.76], [-4.23, 3.44, 36.65], [-8.76, 0.78, 36.65], [-11.77, 1.42, 36.43], [-7.24, 4.08, 36.43], [-10.2, -0.22, 36.32], [-5.67, 2.43, 36.32], [-4.41, -1.37, 35.76], [-8.94, -4.03, 35.76], [-12.29, -1.9, 35.2], [-7.76, 0.75, 35.2], [-2.85, 1.14, 35.1], [-7.38, -1.52, 35.1], [-10.72, -1.11, 34.87], [-6.19, 1.54, 34.87], [-9.65, -2.47, 34.76], [-5.12, 0.19, 34.76], [-5.27, -2.57, 34.55], [-0.73, 0.09, 34.55], [-7.51, -3.92, 34.53], [-2.98, -1.27, 34.53], [-11.0, 0.09, 33.65], [-6.36, 2.74, 33.63], [-13.53, -0.88, 33.55], [-9.03, 1.79, 33.64], [-1.7, -0.85, 33.22], [-6.29, -3.5, 33.16], [-9.26, -3.59, 32.82], [-4.72, -0.92, 32.82], [-2.56, 0.82, 32.88], [-7.15, -1.77, 32.74], [-8.42, 3.46, 32.03], [-12.95, 0.85, 31.78], [-6.08, 4.87, 31.92], [-10.73, 2.11, 31.76], [-3.67, 3.24, 31.63], [-8.65, 0.61, 31.65], [-3.26, 1.55, 31.51], [-7.94, -0.96, 31.39], [-10.94, -0.37, 31.49], [-6.23, 2.56, 31.34], [-9.39, -2.0, 31.0], [-4.8, 0.7, 31.12], [-9.15, 2.36, 30.82], [-13.9, -0.18, 30.52], [-2.28, 1.36, 30.03], [-6.9, -0.92, 29.94], [-2.01, -0.97, 29.07], [-6.35, -3.22, 29.69], [-9.87, -3.05, 29.67], [-5.23, -0.29, 29.72], [-8.56, -4.1, 29.32], [-4.29, -1.74, 29.64], [-9.92, 0.88, 28.26], [-5.6, 3.86, 29.54], [-12.08, -0.39, 29.45], [-7.76, 2.22, 29.75], [-10.25, -2.2, 28.15], [-5.2, 0.82, 28.36], [-3.93, 2.69, 28.98], [-7.66, 0.67, 28.35], [-10.87, -0.54, 28.22]], "largest_force_eV_per_A": 0.036}, "notes_on_the_results": {"warnings": ["The slab of Ca₂Al₂O₅ carries a field, by which its levels are put 0.16 eV lower at the interface than in its middle. The values are less sure for that.", "Ca₂Al₂O₅'s bare levels, and so the dipole, are those of its partly filled plane, and may be far from a real surface's. So may the line-up, where the crystals hardly bond.", "The joined cell has rearranged, moving an atom of O in Ca₂Al₂O₅ by 1.2 Å, and another search could end elsewhere.", "Alone, the slab of Ca₂Al₂O₅ has rearranged, moving an atom of O by 1.8 Å. Its bare levels are that slab's, and the work is measured against it."]}, "run_times": ["structure search with the learned potential PET-MAD and D3 (276 atoms): 1,010 s on 16 vCPUs (AMD EPYC).", "r²SCAN+rVV10 potentials and edges of a bulk crystal in our DFT code, 2 runs (18 to 22 atoms): 8 s each on 16 vCPUs (AMD EPYC).", "HSE06 band edges of a bulk crystal in our DFT code, 2 runs (18 to 22 atoms): 14 to 21 s each on 16 vCPUs (AMD EPYC, Intel Xeon).", "r²SCAN+rVV10 relaxation of a slab in our DFT code, 3 runs (132 to 276 atoms): 106 to 525 s each on 16 vCPUs (Intel Xeon).", "r²SCAN+rVV10 single point of a slab in our DFT code, 3 runs (132 to 276 atoms): 91 to 793 s each on 16 vCPUs (Intel Xeon)."]}